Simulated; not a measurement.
{"title": "P dissolved in Mo₃Si, between its sites and at its vacancies", "series": ["Light impurities in Mo₃Si, at Mo vacancies", "Light impurities in Mo₃Si, at Si vacancies", "Light impurities in Mo₃Si, between the sites", "P in silicides, at vacancies", "P in silicides, between the sites"], "method": "Plane-wave PAW DFT in VASP 6.6.1, in a neutral periodic cell of the ideal crystal, of fixed size, with no spin–orbit coupling. The supercells have no spin, though PBEsol tested the guest's main structures for a moment. The learned potentials PET-MAD-S 1.6 and PET-OMat-S 1.0 proposed structures and shaped the optimiser's steps, and give none of the values. r²SCAN relaxed them with quicker settings: a coarse 2×2×2 k-mesh, a smearing of 0.2 eV, a cutoff of 400 eV, and softer PAW datasets, some with fewer semicore shells. Those also gave the guest's force constants, by central differences with the host held still. Its final energies are single points at 500 eV, with the recommended or harder datasets, on a 4×4×4 mesh in the coarse mesh's density (Harris's energy), extrapolated from a smearing of 0.1 eV to none. For those each structure was given any symmetry that it had within 0.1 Å, and stretched to those datasets' lattice, which was relaxed at 800 eV. r²SCAN+rVV10, PBEsol and RPBE gave single points at those structures on the coarse mesh, stretched to each one's own lattice (for r²SCAN+rVV10 only to first order, by the pressure), and take r²SCAN's correction for the mesh and its force constants. Each relaxed its own gases and elements.", "search": "Each potential relaxed the guest from starts all over the crystal and within 2.8 Å of each vacancy, and shook the lowest forms. Forms with a neighbour of another element in the vacancy, and the guest at that neighbour's site, were also sought. r²SCAN screened the unlike low ones by single points, and relaxed the likeliest. A lower form can be missed, and the guest meets no other defect or guest. Twenty random cases were searched again, harder and from another seed but with the same potentials. They gave no lower interstitial, and one trap that was 0.04 eV lower. ", "definitions": "A solution energy is that of putting one guest atom in the crystal, in the lowest form found, and is positive where that costs energy. It's static unless it has the zero-point energies, of the guest and the gas alone. At a vacancy the guest may take the empty site or lie beside it, and the removed atom joins its own pure element (body-centred cubic Mo; diamond-cubic Si), so those energies are lower in a crystal that is poor in that element, and the sites are not for one equilibrium. A binding energy is that gained when an interstitial guest meets a vacancy that is already there. A solubility is the guests per host atom in equilibrium with 1 bar of each named gas, for an ideal gas and guests that don't meet. Above about −2 it only says how far the guest's activity must fall for the solution to be dilute, and any compound that the guest forms with the host would cap it. Values at a temperature count the guest's own harmonic vibrations and its equivalent places, but not the host's vibrations, expansion, melting or changes of phase, which can be worth a decade or two. A relaxation volume is the defect's swelling of the crystal at a fixed shape: the rise in the cell's pressure times its volume, over the bulk modulus for an even scaling of the perfect crystal. A free crystal's can differ much where the crystal is anisotropic or its atoms shift under pressure, and a small one even in sign. The strain energy is roughly what the even swelling would release, and hasn't been taken off.", "known_errors": "We found no sound measurement for this sort of guest and host, so these values are unchecked. In tests, a still finer mesh moved solution and binding energies by up to 0.07 eV (6%) in eight cases, harder datasets at 600 eV by up to 0.04 eV (1%) in six, and a self-consistent density moved five solution energies by up to 0.03 eV (1%). Seventeen metals' vacancies were within 3% of a second program's. The fine mesh's own correction can be 0.6 eV (20 to 60%), so the other methods, which borrow it, aren't wholly independent. The cell's size wasn't tested. Relaxation volumes come from the coarse mesh, and were up to 12% off for five interstitials, and probably about 20% for copper's vacancy, though one doubtful test gave 50%.", "host": {"name": "Mo₃Si", "structure": "Cr₃Si type (A15)", "space_group": "Pm-3n (223)", "r²SCAN lattice constants, Å": [4.89, 4.89, 4.89], "r²SCAN bulk modulus, under a uniform stretch with no relaxation, GPa": 265, "supercell": "128 sites, about 14 Å or more from their images", "formation energy, eV per atom": {"r²SCAN": -0.33, "r²SCAN+rVV10": -0.34, "PBEsol": -0.37, "RPBE": -0.31}, "r²SCAN mean Bader charges, e": {"Mo": 0.2, "Si": -0.61}}, "forms": {"as an interstitial": {"solution energy, eV": {"from P₂ gas": {"static": {"r²SCAN": 4.46, "r²SCAN+rVV10": 4.36, "PBEsol": 4.08, "RPBE": 4.34}, "with zero-point energies": {"r²SCAN": 4.51, "r²SCAN+rVV10": 4.41, "PBEsol": 4.13, "RPBE": 4.39}}, "from PH₃, leaving H₂": {"static": {"r²SCAN": 5.43, "r²SCAN+rVV10": 5.34, "PBEsol": 5.15, "RPBE": 5.14}, "with zero-point energies": {"r²SCAN": 5.27, "r²SCAN+rVV10": 5.17, "PBEsol": 4.99, "RPBE": 4.99}}}, "agreement": "r²SCAN, r²SCAN+rVV10, PBEsol and RPBE put the static solution energy from P₂ gas from 4.08 to 4.46 eV, a spread of 9% of r²SCAN's value.", "log₁₀ of the solubility in this form": {"under P₂": {"100 °C": {"r²SCAN": -65.0, "r²SCAN+rVV10": -63.6, "PBEsol": -59.7, "RPBE": -63.3}, "400 °C": {"r²SCAN": -37.8, "r²SCAN+rVV10": -37.0, "PBEsol": -34.8, "RPBE": -36.8}, "800 °C": {"r²SCAN": -25.0, "r²SCAN+rVV10": -24.5, "PBEsol": -23.2, "RPBE": -24.4}}, "under PH₃ and H₂": {"100 °C": {"r²SCAN": -71.3, "r²SCAN+rVV10": -69.9, "PBEsol": -67.4, "RPBE": -67.4}, "400 °C": {"r²SCAN": -38.8, "r²SCAN+rVV10": -38.0, "PBEsol": -36.6, "RPBE": -36.7}, "800 °C": {"r²SCAN": -23.6, "r²SCAN+rVV10": -23.1, "PBEsol": -22.2, "RPBE": -22.2}}}, "r²SCAN's lowest form": {"form": "The guest lies 1.08 Å from the nearest site, which is one of Si. Site with no atom of its own within 0.7 Å: Si (1.1 Å from the guest). An atom of Si (2.0 Å from the guest) lies off the sites, or shares one.", "guest's nearest atoms' distances, Å": {"Si": [1.99], "Mo": [2.28, 2.28, 2.28]}, "guest's Bader charge, e": -1.41, "guest's Bader volume, Å³": 14.7, "quanta of the guest's vibrations, meV": [42, 42, 72], "relaxation volume, Å³": 20.5, "strain energy of the fixed cell, eV": 0.19, "atoms around the guest (x y z from it, Å)": "Si -1.15 -1.15 1.15; Mo 0.70 -0.64 -2.07; Mo 2.07 0.70 0.64; Mo -0.64 2.07 -0.70; Mo 1.82 -1.83 0.60; Mo -1.83 -0.60 -1.82; Mo -0.60 1.82 1.83; Si 1.87 1.87 -1.87; Mo -0.65 -3.13 -0.60; Mo 0.60 -0.65 3.13; Mo -3.13 0.60 0.65"}, "other low forms": [{"static energy over that form, eV": {"r²SCAN": 0.01, "r²SCAN+rVV10": 0.0, "PBEsol": -0.06, "RPBE": -0.01}, "in r²SCAN": {"form": "The guest lies 1.42 Å from the nearest site, which is one of Si.", "guest's nearest atoms' distances, Å": {"Si": [2.07], "Mo": [2.16, 2.33, 2.33, 2.56, 2.56]}, "guest's Bader charge, e": -1.3, "guest's Bader volume, Å³": 14.2, "quanta of the guest's vibrations, meV": [35, 51, 68], "relaxation volume, Å³": 19.8, "strain energy of the fixed cell, eV": 0.17, "atoms around the guest (x y z from it, Å)": "Si 1.38 0.00 1.54; Mo -2.15 0.00 -0.19; Mo 1.12 1.28 -1.59; Mo 1.12 -1.28 -1.59; Mo -0.23 -2.34 1.00; Mo -0.23 2.34 1.00; Mo -1.49 0.00 2.27; Mo -1.46 0.00 -2.61; Si -1.51 -2.45 -1.43; Si -1.51 2.45 -1.43; Mo 2.22 2.46 1.04; Mo 2.22 -2.46 1.04; Mo 3.49 0.00 -0.18"}}, {"static energy over that form, eV": {"r²SCAN": 0.08, "r²SCAN+rVV10": 0.07, "PBEsol": -0.02, "RPBE": 0.04}, "in r²SCAN": {"form": "The guest is on a site of Si, 0.58 Å from its centre. Site with no atom of its own within 0.7 Å: Mo (3.2 Å from the guest). An atom of Mo (2.2 Å from the guest) lies off the sites, or shares one. An atom of Si (3.9 Å from the guest) lies off the sites, or shares one.", "guest's nearest atoms' distances, Å": {"Mo": [2.23, 2.37, 2.43, 2.45, 2.63, 2.67, 2.67, 2.82]}, "guest's Bader charge, e": -1.02, "guest's Bader volume, Å³": 14.4, "quanta of the guest's vibrations, meV": [31, 35, 64], "relaxation volume, Å³": 19.5, "strain energy of the fixed cell, eV": 0.17, "atoms around the guest (x y z from it, Å)": "Mo 1.58 -1.24 -0.97; Mo -2.15 0.96 -0.26; Mo -0.85 -0.30 2.25; Mo 0.40 2.21 0.97; Mo -2.10 -1.56 -0.26; Mo 0.40 2.16 -1.52; Mo 1.64 -0.34 2.08; Mo -0.76 -0.32 -2.69; Mo 0.32 -2.84 0.97; Mo 2.97 0.89 -0.27; Mo 0.20 -3.10 -1.53"}}]}, "at the Mo vacancy": {"lone vacancy's formation energy, eV": {"r²SCAN": 2.24, "r²SCAN+rVV10": 2.35, "PBEsol": 2.36, "RPBE": 2.07}, "solution energy, with the making of the vacancy, eV": {"from P₂ gas": {"static": {"r²SCAN": 0.43, "r²SCAN+rVV10": 0.24, "PBEsol": -0.04, "RPBE": 0.55}, "with zero-point energies": {"r²SCAN": 0.45, "r²SCAN+rVV10": 0.27, "PBEsol": -0.01, "RPBE": 0.58}}, "from PH₃, leaving H₂": {"static": {"r²SCAN": 1.4, "r²SCAN+rVV10": 1.22, "PBEsol": 1.03, "RPBE": 1.36}, "with zero-point energies": {"r²SCAN": 1.21, "r²SCAN+rVV10": 1.03, "PBEsol": 0.85, "RPBE": 1.18}}}, "binding energy, eV": {"static": {"r²SCAN": 6.27, "r²SCAN+rVV10": 6.46, "PBEsol": 6.48, "RPBE": 5.86}, "with zero-point energies": {"r²SCAN": 6.3, "r²SCAN+rVV10": 6.49, "PBEsol": 6.5, "RPBE": 5.88}}, "agreement": "r²SCAN, r²SCAN+rVV10, PBEsol and RPBE put the static binding energy from 5.86 to 6.48 eV, a spread of 10% of r²SCAN's value.", "log₁₀ of the vacancies per host atom that would trap half of the guests": {"100 °C": {"r²SCAN": -85.5, "r²SCAN+rVV10": -88.0, "PBEsol": -88.1, "RPBE": -79.7}, "400 °C": {"r²SCAN": -47.5, "r²SCAN+rVV10": -48.9, "PBEsol": -48.9, "RPBE": -44.3}, "800 °C": {"r²SCAN": -29.9, "r²SCAN+rVV10": -30.7, "PBEsol": -30.8, "RPBE": -27.8}}, "in r²SCAN": {"form": "The guest is on a site of Mo, 0.57 Å from its centre.", "guest's nearest atoms' distances, Å": {"Mo": [2.34, 2.35, 2.57, 2.57, 2.81, 2.81], "Si": [2.39, 2.81, 2.81]}, "guest's Bader charge, e": -0.89, "guest's Bader volume, Å³": 15.0, "quanta of the guest's vibrations, meV": [11, 34, 55], "relaxation volume, Å³": -0.4, "strain energy of the fixed cell, eV": 0.0, "atoms around the guest (x y z from it, Å)": "Mo 2.26 0.60 0.00; Mo -2.27 0.59 0.00; Si 1.30 -2.01 0.00; Mo -1.21 -1.91 -1.24; Mo -1.21 -1.91 1.24; Si -1.21 0.61 -2.46; Si -1.21 0.61 2.46; Mo 1.21 -0.65 2.45; Mo 1.21 -0.65 -2.45; Si 1.17 2.99 0.00; Mo 1.22 1.81 2.48; Mo 1.22 1.81 -2.48"}}, "at the Si vacancy": {"lone vacancy's formation energy, eV": {"r²SCAN": 3.72, "r²SCAN+rVV10": 3.86, "PBEsol": 3.92, "RPBE": 3.5}, "solution energy, with the making of the vacancy, eV": {"from P₂ gas": {"static": {"r²SCAN": -0.37, "r²SCAN+rVV10": -0.55, "PBEsol": -0.63, "RPBE": -0.04}, "with zero-point energies": {"r²SCAN": -0.35, "r²SCAN+rVV10": -0.53, "PBEsol": -0.61, "RPBE": -0.02}}, "from PH₃, leaving H₂": {"static": {"r²SCAN": 0.6, "r²SCAN+rVV10": 0.42, "PBEsol": 0.44, "RPBE": 0.76}, "with zero-point energies": {"r²SCAN": 0.41, "r²SCAN+rVV10": 0.23, "PBEsol": 0.25, "RPBE": 0.58}}}, "binding energy, eV": {"static": {"r²SCAN": 8.55, "r²SCAN+rVV10": 8.77, "PBEsol": 8.62, "RPBE": 7.89}, "with zero-point energies": {"r²SCAN": 8.58, "r²SCAN+rVV10": 8.8, "PBEsol": 8.65, "RPBE": 7.92}}, "agreement": "r²SCAN, r²SCAN+rVV10, PBEsol and RPBE put the static binding energy from 7.89 to 8.77 eV, a spread of 10% of r²SCAN's value.", "log₁₀ of the vacancies per host atom that would trap half of the guests": {"100 °C": {"r²SCAN": -115.6, "r²SCAN+rVV10": -118.4, "PBEsol": -116.3, "RPBE": -106.4}, "400 °C": {"r²SCAN": -63.8, "r²SCAN+rVV10": -65.4, "PBEsol": -64.2, "RPBE": -58.7}, "800 °C": {"r²SCAN": -39.8, "r²SCAN+rVV10": -40.8, "PBEsol": -40.1, "RPBE": -36.6}}, "in r²SCAN": {"form": "The guest is on a site of Si, 0.0 Å from its centre.", "guest's nearest atoms' distances, Å": {"Mo": [2.73, 2.73, 2.73, 2.73, 2.73, 2.73, 2.73, 2.73, 2.73, 2.73, 2.73, 2.73]}, "guest's Bader charge, e": -1.11, "guest's Bader volume, Å³": 15.8, "quanta of the guest's vibrations, meV": [31, 31, 31], "relaxation volume, Å³": -1.3, "strain energy of the fixed cell, eV": 0.0, "atoms around the guest (x y z from it, Å)": "Mo 1.22 0.00 2.44; Mo -2.44 1.22 0.00; Mo 0.00 -2.44 -1.22; Mo -2.44 -1.22 0.00; Mo -1.22 0.00 2.44; Mo 0.00 -2.44 1.22; Mo 0.00 2.44 -1.22; Mo 1.22 0.00 -2.44; Mo 2.44 1.22 0.00; Mo 0.00 2.44 1.22; Mo 2.44 -1.22 0.00; Mo -1.22 0.00 -2.44"}}}, "run_times": ["a perfect crystal, relaxed in r²SCAN in VASP, 4 runs (1 to 8 atoms): 74 to 553 s each on 32 vCPUs (AMD EPYC, Intel Xeon).", "a perfect crystal, relaxed in PBEsol in VASP, 3 runs (1 to 8 atoms): 35 to 186 s each on 32 vCPUs (AMD EPYC).", "a perfect crystal, relaxed in RPBE in VASP, 3 runs (1 to 8 atoms): 33 to 226 s each on 32 vCPUs (AMD EPYC, Intel Xeon).", "a perfect crystal, relaxed in r²SCAN+rVV10 in VASP, 3 runs (1 to 8 atoms): 50 to 246 s each on 32 vCPUs (AMD EPYC).", "a reference gas, relaxed in r²SCAN in VASP, with its vibrations, 3 runs (2 to 4 atoms): 186 to 377 s each on 16 vCPUs (AMD EPYC).", "a reference gas, relaxed in PBEsol in VASP, with its vibrations, 3 runs (2 to 4 atoms): 65 to 195 s each on 16 vCPUs (AMD EPYC, Intel Xeon).", "a reference gas, relaxed in RPBE in VASP, with its vibrations, 3 runs (2 to 4 atoms): 90 to 153 s each on 16 vCPUs (AMD EPYC).", "a reference gas, relaxed in r²SCAN+rVV10 in VASP, with its vibrations, 3 runs (2 to 4 atoms): 446 to 859 s each on 16 vCPUs (AMD EPYC).", "single points in r²SCAN and r²SCAN+rVV10 in VASP, with Bader charges by critic2, and r²SCAN's levels on the fine mesh, 10 runs (127 to 129 atoms): 4,302 to 14,837 s each on 32 vCPUs (AMD EPYC, Intel Xeon).", "a PBEsol single point in VASP, on the coarse mesh, 10 runs (127 to 129 atoms): 959 to 1,992 s each on 16 vCPUs (AMD EPYC, Intel Xeon).", "a RPBE single point in VASP, on the coarse mesh, 10 runs (127 to 129 atoms): 1,297 to 2,273 s each on 16 vCPUs (AMD EPYC, Intel Xeon).", "a search for forms and paths with the learned potential PET-MAD-S 1.6, which only proposes structures (129 atoms): 2,091 s on 8 vCPUs (Intel Xeon).", "a search for forms and paths with the learned potential PET-OMat-S 1.0, which only proposes structures (129 atoms): 883 s on 8 vCPUs (AMD EPYC).", "the choice of the next runs, with any further paths from the learned potential PET-MAD-S 1.6, 13 runs: 1 to 4 s each on 4 vCPUs (AMD EPYC, Intel Xeon).", "a r²SCAN single point in VASP, to screen a proposed structure, 21 runs (127 to 129 atoms): 817 to 2,044 s each on 16 vCPUs (AMD EPYC, Intel Xeon).", "a r²SCAN relaxation in VASP, with the guest's force constants, 8 runs (128 to 129 atoms): 3,544 to 7,891 s each on 32 vCPUs (AMD EPYC, Intel Xeon).", "a r²SCAN search for a saddle in VASP, with the guest's force constants and a descent to its ends, 7 runs (129 atoms): 5,281 to 17,473 s each on 32 vCPUs (AMD EPYC, Intel Xeon).", "a r²SCAN search for a saddle in VASP, from an elastic band, with the guest's force constants and a descent to its ends, 4 runs (129 atoms): 12,375 to 16,397 s each on 32 vCPUs (AMD EPYC, Intel Xeon).", "PBEsol single points in VASP, with and without spin, 4 runs (128 to 129 atoms): 2,812 to 3,831 s each on 16 vCPUs (AMD EPYC, Intel Xeon).", "a search for single sites' forms with the learned potential PET-MAD-S 1.6, which only proposes structures, 2 runs (127 atoms): 333 to 623 s each on 4 vCPUs (AMD EPYC).", "a search for single sites' forms with the learned potential PET-OMat-S 1.0, which only proposes structures, 2 runs (127 atoms): 167 to 230 s each on 4 vCPUs (AMD EPYC).", "a r²SCAN relaxation in VASP, 2 runs (127 atoms): 2,171 to 2,423 s each on 32 vCPUs (AMD EPYC).", "a search for the guest's forms at a vacancy with the learned potential PET-MAD-S 1.6, which only proposes structures, 4 runs (128 atoms): 246 to 631 s each on 8 vCPUs (AMD EPYC).", "a search for the guest's forms at a vacancy with the learned potential PET-OMat-S 1.0, which only proposes structures, 2 runs (128 atoms): 167 to 220 s each on 8 vCPUs (AMD EPYC)."]}